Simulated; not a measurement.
{"reaction": "Al(C2H5)2(OH) + H2O → Al(C2H5)(OH)2 + C2H6", "what": "Protolysis in the gas: the OH of H2O takes the place of C2H5 on Al, and that leaves with its H.", "about": "One reaction of two uncharged molecules in the gas. The first is a precursor for atomic layer or chemical vapour deposition, a fragment of one or the product of its earlier exchanges, and the other a co-reactant, etchant, by-product or radical that it may meet. Such reactions run where doses overlap, and are only analogues of those on a surface. The reaction was listed by rule, so the same pair may react faster in another way, and its molecules may never have been made. Each is taken as a monomer, though some, such as BH3 and many of Al's, dimerise. Formulas show which atoms are joined, and no multiple bonds.", "method": {"program": "PySCF 2.15.1, in Gaussian basis sets with density fitting. Elements beyond Kr have scalar-relativistic core potentials, and lighter ones no relativity.", "search": "The learned potential OrbMol-v2 searched each molecule's shapes, conformers and spins. It sought the path from random guesses with the bonds half made, and by drawing the free molecules together, and followed each saddle down on both sides. Isomers of one complex are taken to interconvert freely.", "structures": "The lowest few forms of each molecule and the lowest path's saddles were relaxed in ωB97X-D3(BJ), in def2-TZVP with def2-SVP on C and H. So were that path's intermediates, and the reactants' complex and the deepest one where the potential binds them by over 34 kJ/mol, in one whole spin. That functional also gave the harmonic vibrations (by finite differences), the dipoles, the Mayer bond orders and the Hirshfeld charges, whose free atoms are spherical, spin-restricted Hartree–Fock ones.", "energies": "Single points on those structures in def2-TZVPD, with no counterpoise correction. ωB97M-V is the main method, and each molecule has the spin that is lowest in it. Open shells are unrestricted, and so is a singlet saddle, pair's complex or molecule with a partly filled d shell, where ωB97X-D3(BJ) finds that lower. Those states were tested for stability only in that functional, from which the others start. The d⁰ molecules of Cr, Ru and Os were tested too, unless a doubt says otherwise, but are taken as open shells only where all four functionals prefer that by 8 kJ/mol or more, since exact exchange favours it. Other singlet molecules are restricted and untested. r²SCAN has no exact exchange, and usually puts barriers too low. Spin–orbit coupling is left out, but for the levels of free O, OH and halogen atoms, which are from separate first-order PBE0 runs in our DFT code.", "CCSD(T)": "On restricted Hartree–Fock orbitals with a frozen core, in def2-TZVPP, plus MP2's change on going to def2-QZVPP. It isn't extrapolated to a complete basis. Transition metals' outer s and p shells, and the d shells of Ga to Br and In to I, are correlated in these valence bases with no counterpoise correction, which overbinds their saddles and complexes (by up to 26 kJ/mol, or 39%, in a few tests in MP2).", "thermal_terms": "Ideal gases at 1 bar, of rigid rotors with unscaled harmonic vibrations, each in one conformer. The entropy of modes under about 100 cm⁻¹ is damped by Grimme's formula. All the methods share these terms.", "rates": "Transition-state theory from the free reactants over each saddle, with Eckart's tunnelling. That is in series with their meeting, as hard spheres 5 Å across, and with the products' parting, by detailed balance with such a meeting (or for a single product, with its falling apart at kT/h). They're forward rates, in the limit of high pressure, with any complex in a steady state. An error of 10 kJ/mol changes one eightfold at 300 °C. The shared entropies' error can be tenfold too, and isn't in the spread."}, "known_errors": ["Against measurements on small molecules, ωB97M-V missed three of our five marks. Its reaction enthalpies are off by 7 kJ/mol on average (8%) in 27 cases with no transition metal, which passed, and by 20 (24%) in 14 with one, which missed. Its 16 rates of abstraction are off threefold on average, which passed. Its 12 other rates are off twentyfold, and their changes between like cases by 106%, which missed. The worst are its only two of transition metals: Ti(NMe2)4 with NH3 is ten million times too slow, for no known reason, and Fe(CO)4 with H2, which changes spin, 20,000 times too fast. Its 20 activation energies are off by 7 kJ/mol (42%), which missed. In that order CCSD(T), which lacks that Ti case, is off by 6%, 16%, elevenfold, eightfold and 21%. Four more cases have no calculated rate. Nearly all the rates are of silanes and germanes, and none is of Mo, W, Ru, Rh or Ir, nor of an exchange between centres, a silylation, an addition to an oxo or a transfer of O.", "In 47 random cases with a rate, most of them small, a separate search from other random starts gave one over ten times higher in 1 (2%), by 300,000 times, and over ten times lower in 2.", "DFT refines only the potential's lowest saddle for a stage, unless that fails. "], "molecules": {"Al(C2H5)2(OH)": {"spin": "singlet", "reacting_bonds": ["Al–C 1.95 Å, order 1.04"], "charges_e": ["Al +0.60"], "dipole_D": 1.29, "symmetry_number": 1}, "H2O": {"spin": "singlet", "reacting_bonds": ["H–O 0.96 Å, order 1.00"], "dipole_D": 2.05, "symmetry_number": 2}, "Al(C2H5)(OH)2": {"spin": "singlet", "reacting_bonds": ["Al–O 1.70 Å, order 1.22"], "charges_e": ["Al +0.65"], "dipole_D": 1.42, "symmetry_number": 1}, "C2H6": {"spin": "singlet", "reacting_bonds": ["H–C 1.10 Å, order 0.98"], "dipole_D": 0.0, "symmetry_number": 6}}, "reaction_enthalpy_at_298_K_kJ_mol": {"ωB97M-V": -149.4, "PW6B95-D3(BJ)": -151.8, "PBE0-D3(BJ)": -143.7, "r²SCAN-D4": -154.0, "CCSD(T)": -151.5, "range": "10.3 kJ/mol, 7% of their mean size", "signs": "agree"}, "of_which_zero_point_kJ_mol": 7.0, "reaction_entropy_at_298_K_J_mol_K": -6.0, "ωB97M-V_reaction_free_energy_at_1_bar_kJ_mol": {"100 °C": -147.6, "200 °C": -147.6, "300 °C": -147.5, "400 °C": -147.5}, "paths": [{"whole_spin": "singlet", "tries": 208, "path": "The lowest found. A lower one may exist.", "stages": [{"saddle_between": "the reactants' complex and the products' complex, by descents on the potential, whose saddle is like this one", "imaginary_mode_cm-1": "1220i", "enthalpy_over_the_free_reactants_at_298_K_kJ_mol": {"ωB97M-V": -12.1, "PW6B95-D3(BJ)": -11.6, "PBE0-D3(BJ)": -20.5, "r²SCAN-D4": -31.2, "CCSD(T)": -8.9, "range": "22.3 kJ/mol, 132% of their mean size", "signs": "agree"}, "of_which_zero_point_kJ_mol": 0.4, "entropy_at_298_K_J_mol_K": -155.2, "parting": ["Al–C 2.11 Å, order 0.68", "H–O 1.18 Å, order 0.54"], "forming": ["Al–O 1.89 Å, order 0.64", "H–C 1.51 Å, order 0.31"], "other_bonds_between_the_two": ["Al–H 1.79 Å, order 0.14"], "charge_on_the_first_reactants_atoms_e": -0.04, "structure_Å": "Al 0.00 0.00 0.00; C 1.85 -0.31 0.54; H 2.09 -1.38 0.39; H 1.96 -0.14 1.62; C 2.84 0.56 -0.24; H 3.89 0.38 0.05; H 2.64 1.64 -0.09; H 2.77 0.38 -1.33; C -0.48 2.05 -0.24; H 0.01 2.16 0.75; H 0.09 2.76 -0.86; C -1.96 2.45 -0.13; H -2.09 3.47 0.27; H -2.50 1.76 0.53; H -2.46 2.42 -1.11; O -1.37 -0.78 0.69; H -1.31 -1.41 1.41; O -0.25 0.00 -1.87; H -0.43 1.05 -1.38; H -1.08 -0.39 -2.18"}], "lowest_complexes_found": [{"what": "the reactants' complex", "enthalpy_over_the_free_reactants_at_298_K_kJ_mol": {"ωB97M-V": -72.9, "PW6B95-D3(BJ)": -70.8, "PBE0-D3(BJ)": -71.7, "r²SCAN-D4": -75.8, "range": "5.0 kJ/mol, 7% of their mean size", "signs": "agree"}, "entropy_at_298_K_J_mol_K": -139.4, "parting": ["Al–C 1.97 Å, order 1.00", "H–O 0.97 Å, order 0.95"], "forming": ["Al–O 2.03 Å, order 0.47", "H–C 2.94 Å, order 0.00"], "charge_on_the_first_reactants_atoms_e": -0.23}]}], "rates": {"°C": [100, 200, 300, 400], "log10_rate_constant_cm3_per_molecule_and_s": {"ωB97M-V": [-12.8, -13.0, -13.1, -13.1], "PW6B95-D3(BJ)": [-12.9, -13.0, -13.1, -13.1], "PBE0-D3(BJ)": [-11.6, -12.1, -12.3, -12.4], "r²SCAN-D4": [-10.2, -10.9, -11.3, -11.6], "CCSD(T)": [-13.3, -13.3, -13.3, -13.3], "range": [3.1, 2.4, 2.0, 1.7]}, "ωB97M-V_log10_chance_per_collision": [-3.6, -3.8, -3.9, -4.0], "ωB97M-V_limited_at_300_°C_by": "a saddle", "ωB97M-V_tunnelling_factor_at_the_highest_saddle": [1.0, 1.0, 1.0, 1.0]}, "doubts": ["Some of these results are doubtful; see the notes after them."], "notes_on_the_results": {"doubts": ["Its highest saddle lies below the free reactants in electronic energy, where transition-state theory overstates the rate. No barrier was sought on the way into the complex before it."]}, "run_times": ["search over shapes, conformers and spins, with the learned potential OrbMol-v2, 4 runs (3 to 17 atoms): 12 to 48 s each on 4 vCPUs (AMD EPYC, Intel Xeon).", "ωB97X-D3(BJ) relaxations and vibrations, and single points in four functionals, in PySCF, 2 runs (12 to 17 atoms): 467 to 633 s each on 8 vCPUs (AMD EPYC).", "ωB97X-D3(BJ) relaxations and vibrations, and single points in four functionals, in PySCF, 2 runs (3 to 8 atoms): 18 to 34 s each on 4 vCPUs (AMD EPYC).", "search for a reaction's path, with the learned potential OrbMol-v2, 2 runs (20 atoms): 478 to 552 s each on 16 vCPUs (AMD EPYC).", "ωB97X-D3(BJ) saddle search and vibrations, and single points in four functionals, in PySCF (20 atoms): 644 s on 8 vCPUs (AMD EPYC).", "ωB97X-D3(BJ) relaxation of a complex, its vibrations, and single points in four functionals, in PySCF (20 atoms): 758 s on 8 vCPUs (AMD EPYC).", "CCSD(T) in a triple-zeta basis, and MP2 in that and a quadruple-zeta one, in PySCF (20 atoms): 2,045 s on 32 vCPUs (AMD EPYC).", "CCSD(T) in a triple-zeta basis, and MP2 in that and a quadruple-zeta one, in PySCF (17 atoms): 1,387 s on 16 vCPUs (AMD EPYC).", "CCSD(T) in a triple-zeta basis, and MP2 in that and a quadruple-zeta one, in PySCF, 2 runs (3 to 8 atoms): 5 to 32 s each on 4 vCPUs (AMD EPYC, Intel Xeon).", "CCSD(T) in a triple-zeta basis, and MP2 in that and a quadruple-zeta one, in PySCF (12 atoms): 1,043 s on 8 vCPUs (AMD EPYC)."]}